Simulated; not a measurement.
{"material": "P6/mmm LaCu₂(10-10) on R-3c AlF₃(10-14)", "family": "metals on semiconductors and insulators", "design": {"substrate": "AlF3", "film": "LaCu2", "fit": 1}, "method": "One abrupt interface between two stoichiometric slabs in vacuum, at 0 K, with the film strained to the substrate. Indices are on the axes of each space group's standard setting. Each crystal was relaxed beforehand in r²SCAN+rVV10 in VASP. The learned potential PET-MAD ranked its faces and endings, and with D3 chose the arrangement, and but for magnetic metals and some other magnets set the film's thinning and inner displacements and each slab's far face, which DFT holds as they are. r²SCAN+rVV10 in our DFT code (PAW, 480 eV, dipole correction) relaxed up to 6 Å on each side of the interface, and the same atoms of each slab alone, for up to three pairs of endings. The values are those of the pair with the highest work of separation less the cost of its two cuts, which is the potential's less what the bare slabs gain in DFT. Band edges are those of the unstrained bulk crystals in HSE06, plus any spin–orbit shift from r²SCAN in VASP, lined up by the atoms' potentials in each slab's middle, and followed to the interface along any field there.", "check_against_measurements": {"summary": "The barriers were compared with published measurements on 249 pairs, whatever face was measured and with a pair's two barriers related by its measured gap, and were 0.45 eV off for electrons and 0.53 for holes (root mean square), with the largest misses on wide gaps. Their differences between two substrates under one metal beat predicting none, though for electrons only narrowly without the gaps of over 5 eV, but those between two metals on one substrate didn't: they were 0.44 eV off against 0.38, though 70% of those measured at 0.2 eV or more had the right sign. The works were compared with those of 62 pairs, mostly from liquid drops on ceramics or glass and then raised by 28% (the median by which the solid metals' calculated surface energies exceed their liquids' measured surface tensions), and were 0.76 J/m² too high on average, most of all on nitrides, SiC and diamond, and their differences were worse than predicting none (1.04 against 0.54 J/m²). The dipole is unchecked. Where two metals' barriers were calculated to differ by 0.65 eV or more, the measured difference was typically a third of that, so a ranking of metals is the calculation's, and may not hold in real contacts. The 25 electron barriers that were calculated at 0.6 eV or less, with 1.5 eV or more for holes, were 0.5 eV too low on average. About a fifth of the library was added after this comparison: most of its magnets, ordered alloys and semimetals, every crystal of over 24 atoms, and those with Pr, Nd or a noble gas. Eleven electron barriers with those metals, seven of them Cr's, were then 0.77 eV off, or 0.43 without Cr on BN, which was 2.2 eV too low. Three more were stopped unfinished.", "properties": {"electron barrier": {"bar": "missed, with an error in a change of substrate of 0.63 eV, against a bar of 0.40 and 1.31 for predicting no change", "least_change_taken_as_resolved": "0.65 eV"}, "hole barrier": {"bar": "missed, with an error in a change of substrate of 0.80 eV, against a bar of 0.40 and 1.71 for predicting no change", "least_change_taken_as_resolved": "0.8 eV"}}, "failed": {"a barrier's change between two metals on one substrate": "an error of 0.44 eV, against a bar of 0.40 and 0.38 for predicting no change", "work of separation": "an error in a change of 1.04 J/m², against a bar of 0.45 and 0.54 for predicting no change"}}, "known_limit": "Against measurements of liquid metals on crystals with a gap, this method's works of separation did worse than predicting no change. They are those of ideal, clean faces, and can be many times the measured ones, above all on diamond, SiC and nitrides. Our DFT code often warns that a k-mesh, which is shifted off Γ, lacks the crystal's symmetry. For 107 bulk crystals with that warning, the HSE06 gaps were within 0.1 eV of VASP's. Its effect on the slabs is untested.", "warnings": ["Nothing tests how far the two crystals would react in time, or whether this interface could be grown. Other faces, endings or oxygen contents can give very different values."], "caution": "Some of these results are doubtful; see the notes after them.", "substrate": {"formula": "AlF3", "space_group": "R-3c", "lattice_lengths_A": [4.795, 4.795, 12.48], "face": "(10-14)", "cells_in_the_ending": 1, "outer_planes_before_relaxing": "F₂, Al₂F₂ at 1.0 Å, F₂ at 2.0 Å, F₂ at 2.5 Å", "on_the_relaxed_bare_face": "each element's outermost atom lies at a depth of 0.0 Å for F and 1.4 Å for Al", "hse06_gap_eV": 10.75, "r2scan_rvv10_gap_without_spin_orbit_coupling_eV": 9.22, "spin_orbit_coupling_included": false, "bare_ionisation_energy_eV": 14.05, "bare_electron_affinity_eV": 3.3}, "film": {"formula": "LaCu2", "space_group": "P6/mmm", "lattice_lengths_A": [4.283, 4.283, 3.848], "face": "(10-10)", "cells_in_the_ending": 1, "outer_planes_before_relaxing": "Cu, La at 1.2 Å, Cu at 2.5 Å", "on_the_relaxed_bare_face": "each element's outermost atom lies at a depth of 0.0 Å for Cu and 1.2 Å for La", "note": "The lattice lengths are the unstrained crystal's, and the bare levels the strained film's.", "bare_work_function_eV": 4.12}, "fit": "6 cells of LaCu₂(10-10) on 3 of AlF₃(10-14), with [1-210] along [3-2-1-1], in 99.6 Å² and 264 atoms; the film is strained by +2.7% and −1.9% in the plane and +0.1% along its normal", "values": {"electron_barrier_eV": 3.24, "hole_barrier_eV": 7.5, "work_of_separation_J_per_m2": 0.97, "shortest_distance_across_A": 2.04, "interface_dipole_eV": -2.42}, "standard_errors": {"work_of_separation_J_per_m2": 0.07, "electron_barrier_eV": 0.62, "hole_barrier_eV": 0.62, "interface_dipole_eV": 0.25, "shortest_distance_across_A": 0.2}, "definitions": {"electron_barrier_eV": "The substrate's conduction edge less the Fermi level.", "hole_barrier_eV": "The Fermi level less the substrate's valence edge.", "work_of_separation_J_per_m2": "The energy to part the interface into two relaxed slabs, with the film still strained.", "shortest_distance_across_A": "The shortest distance between an atom of the substrate and one of the film.", "interface_dipole_eV": "How far joining raises the film's levels against the substrate's, from where a common vacuum level puts them.", "standard_errors": "Rough allowances for tied endings, a field in a slab, charge in r²SCAN's bands or a semimetal's gap on the k-mesh. They aren't statistical, and leave out the method's own error."}, "search": ["the learned potential PET-MAD, with D3's dispersion, relaxed 72 placings of 9 pairs of endings, and has a work of separation of 0.98 J/m² for this one", "AlF₃ ends, before relaxing and in one cell of its face, in F₂, Al₂F₂ at 1.0 Å, F₂ at 2.0 Å, F₂ at 2.5 Å", "LaCu₂ ends, before relaxing and in one cell of its face, in Cu, La at 1.2 Å, Cu at 2.5 Å"], "other_endings": ["in the same DFT with AlF₃ ending in F, F at 0.5 Å, Al₂F₂ at 1.5 Å, F₂ at 2.5 Å (the cut goes through a plane of F₂, and leaves it partly filled, with F) and LaCu₂ ending in La, Cu at 1.2 Å, Cu at 2.5 Å, which ranks 0.01 J/m² behind: electron barrier 2.30 eV, hole barrier 8.45 eV, dipole −2.92 eV and work of separation 1.03 J/m², with a bare ionisation energy of 14.13 eV for AlF₃, a bare work function of 2.76 eV for LaCu₂ and La–F nearest across (its joined cell's furthest atom, of F, moved 2.49 Å; less sure, for a rearranged joined cell and a rearranged bare slab)", "in the same DFT with LaCu₂ ending in La, Cu at 1.2 Å, Cu at 2.5 Å, which ranks 0.20 J/m² behind: electron barrier 2.01 eV, hole barrier 8.73 eV, dipole −2.55 eV and work of separation 0.84 J/m², with a bare work function of 2.76 eV for LaCu₂ and La–F nearest across (its joined cell's furthest atom, of F, moved 2.33 Å; less sure, for a rearranged joined cell)", "another pair of endings ties with the first, in this ranking or in the potential's alone, so its values could have come first"], "bonding": "shortest distance across 2.04 Å (Cu–F, the film's atom first); contacts within 1.17 times their covalent radii and 0.7 Å of both atoms' shortest: Cu–F 1.0 per nm² at 2.04 Å, La–F 6.0 per nm² at 2.40–2.75 Å, Cu–Al 5.0 per nm² at 2.60–2.75 Å", "structure": {"cell_A": [[4.795, 6.925, 0.0], [-9.59, 6.925, 0.0], [0.0, 0.0, 48.0]], "symbols": "F F Al Al F F F F F F Al Al F F F F F F Al Al F F F F F F Al Al F F F F F F Al Al F F F F F F Al Al F F F F F F Al Al F F F F F F Al Al F F F F F F Al Al F F F F F F Al Al F F F F F F Al Al F F F F F F Al Al F F F F F F Al Al F F F F F F Al Al F F F F F F Al Al F F F F F F Al Al F F F F F F Al Al F F F F F F Al Al F F F F F F Al Al F F F F F F Al Al F F F F F F Al Al F F F F F F Al Al F F F F F F Al Al F F F F F F Al Al F F F F Cu La Cu Cu La Cu Cu La Cu Cu La Cu Cu La Cu Cu La Cu Cu La Cu Cu La Cu Cu La Cu Cu La Cu Cu La Cu Cu La Cu Cu La Cu Cu La Cu Cu La Cu Cu La Cu Cu La Cu Cu La Cu Cu La Cu Cu La Cu Cu La Cu Cu La Cu Cu La Cu Cu La Cu", "substrate_atoms": 192, "positions_from_the_learned_potential_A": [[-6.47, 4.71, 6.77], [-3.16, 8.19, 6.79], [-2.44, 7.96, 8.26], [-2.36, 11.42, 8.26], [-1.9, 9.68, 8.36], [-7.68, 6.22, 8.36], [-3.87, 11.0, 9.12], [-0.92, 7.55, 9.12], [-3.39, 8.26, 9.73], [-6.2, 4.8, 9.72], [-4.77, 4.33, 10.68], [-0.02, 7.79, 10.69], [-4.29, 13.0, 10.71], [-0.5, 9.53, 10.71], [-1.47, 7.37, 11.65], [-3.32, 10.84, 11.65], [-5.73, 4.59, 12.2], [-3.86, 8.05, 12.2], [-2.4, 7.64, 13.18], [-2.4, 11.1, 13.18], [-1.91, 9.37, 13.18], [-7.68, 5.91, 13.18], [-3.84, 10.69, 14.18], [-0.96, 7.23, 14.18], [-3.35, 7.9, 14.68], [-1.44, 11.37, 14.68], [-4.8, 4.03, 15.67], [0.0, 7.5, 15.67], [-4.31, 12.69, 15.67], [-0.48, 9.23, 15.67], [-1.44, 7.09, 16.67], [-3.35, 10.55, 16.67], [-5.75, 4.3, 17.17], [-3.84, 7.76, 17.17], [-2.4, 7.35, 18.17], [-2.4, 10.82, 18.17], [-1.91, 9.08, 18.17], [-7.68, 5.62, 18.17], [-3.84, 10.41, 19.16], [-0.96, 6.95, 19.16], [-3.35, 7.62, 19.67], [-1.44, 11.08, 19.67], [-4.8, 3.75, 20.66], [0.0, 7.21, 20.66], [-4.31, 12.4, 20.66], [-0.48, 8.94, 20.66], [-6.23, 6.81, 21.71], [-3.32, 10.26, 21.64], [-0.92, 10.95, 22.2], [-3.84, 7.49, 22.18], [-2.42, 7.06, 23.16], [-2.36, 10.51, 23.12], [-1.86, 8.78, 23.18], [-2.88, 12.24, 23.21], [-3.83, 10.02, 24.05], [-5.75, 6.65, 24.21], [-3.35, 7.36, 24.68], [-1.49, 10.75, 24.7], [-0.05, 10.36, 25.7], [-4.76, 6.91, 25.73], [-4.33, 12.07, 25.57], [-0.61, 8.55, 25.75], [-6.22, 6.6, 26.7], [-3.57, 10.1, 26.75], [3.12, 4.71, 6.77], [-7.95, 8.19, 6.79], [-7.24, 7.96, 8.26], [2.44, 4.5, 8.26], [-6.69, 9.68, 8.36], [1.91, 6.22, 8.36], [0.92, 4.08, 9.12], [-5.72, 7.55, 9.12], [-8.19, 8.26, 9.73], [-6.2, 11.72, 9.72], [-4.77, 11.26, 10.68], [-4.82, 7.79, 10.69], [0.5, 6.07, 10.71], [-5.3, 9.53, 10.71], [-6.27, 7.37, 11.65], [1.47, 3.91, 11.65], [-5.73, 11.52, 12.2], [-8.66, 8.05, 12.2], [-7.19, 7.64, 13.18], [2.4, 4.18, 13.18], [-6.71, 9.37, 13.18], [1.91, 5.91, 13.18], [0.96, 3.77, 14.18], [-5.75, 7.23, 14.18], [-8.15, 7.9, 14.68], [-6.24, 11.37, 14.68], [-4.8, 10.96, 15.67], [-4.8, 7.5, 15.67], [0.48, 5.76, 15.67], [-5.28, 9.23, 15.67], [-6.24, 7.09, 16.67], [1.44, 3.63, 16.67], [-5.75, 11.22, 17.17], [-8.63, 7.76, 17.17], [-7.19, 7.35, 18.17], [2.4, 3.89, 18.17], [-6.71, 9.08, 18.17], [1.91, 5.62, 18.17], [0.96, 3.48, 19.16], [-5.75, 6.95, 19.16], [-8.15, 7.62, 19.67], [-6.24, 11.08, 19.67], [-4.8, 10.67, 20.66], [-4.8, 7.21, 20.66], [0.48, 5.48, 20.66], [-5.28, 8.94, 20.66], [3.33, 6.77, 21.61], [1.43, 3.34, 21.68], [-5.74, 10.93, 22.21], [-8.65, 7.46, 22.2], [-7.2, 7.06, 23.2], [2.37, 3.6, 23.17], [-6.73, 8.8, 23.23], [1.89, 5.35, 23.2], [0.93, 3.19, 24.19], [3.88, 6.65, 24.07], [-8.17, 7.31, 24.74], [-6.28, 10.8, 24.73], [-4.75, 10.35, 25.49], [4.7, 6.87, 25.66], [0.53, 5.21, 25.63], [-5.32, 8.69, 25.67], [3.18, 6.35, 26.45], [1.37, 2.96, 26.71], [-1.68, 4.71, 6.77], [1.64, 8.19, 6.79], [2.35, 7.96, 8.26], [-2.36, 4.5, 8.26], [-1.9, 2.76, 8.36], [-2.89, 6.22, 8.36], [-3.87, 4.08, 9.12], [3.87, 7.55, 9.12], [1.4, 8.26, 9.73], [-1.4, 4.8, 9.72], [0.02, 4.33, 10.68], [-0.02, 0.87, 10.69], [-4.29, 6.07, 10.71], [-0.5, 2.61, 10.71], [3.32, 7.37, 11.65], [-3.32, 3.91, 11.65], [-0.93, 4.59, 12.2], [0.93, 8.05, 12.2], [2.4, 7.64, 13.18], [-2.4, 4.18, 13.18], [-1.91, 2.44, 13.18], [-2.88, 5.91, 13.18], [-3.84, 3.77, 14.18], [3.84, 7.23, 14.18], [1.44, 7.9, 14.68], [-1.44, 4.44, 14.68], [0.0, 4.03, 15.67], [-0.0, 0.57, 15.67], [-4.31, 5.76, 15.67], [-0.48, 2.3, 15.67], [3.35, 7.09, 16.67], [-3.35, 3.63, 16.67], [-0.96, 4.3, 17.17], [0.96, 7.76, 17.17], [2.4, 7.35, 18.17], [-2.4, 3.89, 18.17], [-1.91, 2.16, 18.17], [-2.88, 5.62, 18.17], [-3.84, 3.48, 19.16], [3.84, 6.95, 19.16], [1.44, 7.62, 19.67], [-1.44, 4.15, 19.67], [0.0, 3.75, 20.66], [-0.0, 0.29, 20.66], [-4.31, 5.48, 20.66], [-0.48, 2.02, 20.66], [-1.43, 6.77, 21.7], [-3.36, 3.33, 21.68], [-0.96, 4.03, 22.19], [0.95, 7.48, 22.19], [2.43, 7.07, 23.09], [-2.41, 3.6, 23.17], [-1.88, 1.88, 23.13], [-2.91, 5.33, 23.21], [-3.86, 3.14, 24.21], [-1.0, 6.61, 24.26], [1.53, 7.44, 24.63], [-1.47, 3.87, 24.71], [-0.04, 3.43, 25.71], [0.16, 6.94, 25.53], [-4.27, 5.16, 25.68], [-0.59, 1.69, 25.65], [0.76, 7.11, 27.18], [-3.54, 2.95, 26.78], [-4.42, 6.04, 41.23], [-4.02, 3.16, 40.08], [-2.01, 9.51, 38.85], [-5.61, 4.32, 37.65], [-0.42, 8.36, 36.42], [-5.61, 4.32, 35.18], [-4.42, 6.05, 33.93], [-4.01, 3.11, 32.68], [-2.03, 9.43, 31.51], [-5.76, 4.32, 30.34], [-0.48, 8.29, 28.97], [-1.11, 11.04, 27.96], [-2.02, 9.51, 41.23], [-1.62, 6.62, 40.08], [-4.41, 6.05, 38.85], [-3.22, 7.78, 37.65], [-2.82, 4.9, 36.42], [-3.22, 7.78, 35.18], [-2.02, 9.52, 33.93], [-1.61, 6.58, 32.68], [-4.44, 6.01, 31.5], [-3.21, 7.72, 30.28], [-3.2, 4.79, 28.93], [-3.3, 7.46, 27.9], [-7.62, 8.35, 41.23], [-7.21, 5.47, 40.08], [-5.21, 11.82, 38.85], [-8.81, 6.63, 37.65], [-3.61, 10.67, 36.42], [-8.81, 6.63, 35.18], [-7.61, 8.36, 33.93], [-7.21, 5.46, 32.79], [-5.29, 11.86, 31.51], [-8.77, 6.6, 30.43], [-3.73, 10.58, 29.13], [-8.83, 6.72, 28.09], [-5.22, 11.82, 41.23], [-4.82, 8.93, 40.08], [-7.61, 8.36, 38.85], [-6.41, 10.09, 37.65], [-6.01, 7.21, 36.42], [-6.41, 10.09, 35.18], [-5.22, 11.82, 33.93], [-4.81, 8.93, 32.74], [-7.53, 8.35, 31.54], [-6.38, 10.11, 30.29], [-6.01, 7.15, 29.03], [-6.42, 10.22, 27.92], [-1.22, 3.74, 41.23], [-0.82, 0.85, 40.08], [1.18, 7.2, 38.85], [-2.42, 2.01, 37.65], [2.78, 6.05, 36.42], [-2.42, 2.01, 35.18], [-1.22, 3.74, 33.93], [-0.85, 0.89, 32.71], [1.16, 7.24, 31.4], [-2.41, 2.0, 30.09], [2.75, 6.23, 28.81], [-1.73, 2.58, 27.78], [1.17, 7.2, 41.23], [1.58, 4.31, 40.08], [-1.22, 3.74, 38.85], [-0.02, 5.48, 37.65], [0.38, 2.59, 36.42], [-0.02, 5.48, 35.18], [1.18, 7.21, 33.93], [1.57, 4.38, 32.7], [-1.27, 3.75, 31.42], [-0.06, 5.5, 30.19], [0.58, 2.54, 29.2], [-0.65, 4.81, 27.97]], "relaxed_positions_A": [[-6.47, 4.71, 6.77], [-3.16, 8.19, 6.79], [-2.44, 7.96, 8.26], [-2.36, 11.42, 8.26], [-1.9, 9.68, 8.36], [-7.68, 6.22, 8.36], [-3.87, 11.0, 9.12], [-0.92, 7.55, 9.12], [-3.39, 8.26, 9.73], [-6.2, 4.8, 9.72], [-4.77, 4.33, 10.68], [-0.02, 7.79, 10.69], [-4.29, 13.0, 10.71], [-0.5, 9.53, 10.71], [-1.47, 7.37, 11.65], [-3.32, 10.84, 11.65], [-5.73, 4.59, 12.2], [-3.86, 8.05, 12.2], [-2.4, 7.64, 13.18], [-2.4, 11.1, 13.18], [-1.91, 9.37, 13.18], [-7.68, 5.91, 13.18], [-3.84, 10.69, 14.18], [-0.96, 7.23, 14.18], [-3.35, 7.9, 14.68], [-1.44, 11.37, 14.68], [-4.8, 4.03, 15.67], [0.0, 7.5, 15.67], [-4.31, 12.69, 15.67], [-0.48, 9.23, 15.67], [-1.44, 7.09, 16.67], [-3.35, 10.55, 16.67], [-5.75, 4.3, 17.17], [-3.84, 7.76, 17.17], [-2.4, 7.35, 18.17], [-2.4, 10.82, 18.17], [-1.91, 9.08, 18.17], [-7.68, 5.62, 18.17], [-3.84, 10.41, 19.16], [-0.96, 6.95, 19.16], [-3.35, 7.62, 19.67], [-1.44, 11.08, 19.67], [-4.8, 3.75, 20.66], [0.0, 7.21, 20.66], [-4.31, 12.4, 20.66], [-0.48, 8.94, 20.66], [-6.23, 6.81, 21.68], [-3.35, 10.26, 21.65], [-0.95, 10.94, 22.17], [-3.84, 7.48, 22.17], [-2.41, 7.06, 23.16], [-2.4, 10.52, 23.16], [-1.88, 8.78, 23.16], [-2.88, 12.25, 23.18], [-3.85, 10.08, 24.12], [-5.73, 6.63, 24.18], [-3.33, 7.34, 24.68], [-1.46, 10.76, 24.69], [-0.01, 10.34, 25.65], [-4.75, 6.88, 25.69], [-4.29, 12.09, 25.58], [-0.65, 8.56, 25.69], [-6.15, 6.49, 26.7], [-3.35, 10.0, 26.65], [3.12, 4.71, 6.77], [-7.95, 8.19, 6.79], [-7.24, 7.96, 8.26], [2.44, 4.5, 8.26], [-6.69, 9.68, 8.36], [1.91, 6.22, 8.36], [0.92, 4.08, 9.12], [-5.72, 7.55, 9.12], [-8.19, 8.26, 9.73], [-6.2, 11.72, 9.72], [-4.77, 11.26, 10.68], [-4.82, 7.79, 10.69], [0.5, 6.07, 10.71], [-5.3, 9.53, 10.71], [-6.27, 7.37, 11.65], [1.47, 3.91, 11.65], [-5.73, 11.52, 12.2], [-8.66, 8.05, 12.2], [-7.19, 7.64, 13.18], [2.4, 4.18, 13.18], [-6.71, 9.37, 13.18], [1.91, 5.91, 13.18], [0.96, 3.77, 14.18], [-5.75, 7.23, 14.18], [-8.15, 7.9, 14.68], [-6.24, 11.37, 14.68], [-4.8, 10.96, 15.67], [-4.8, 7.5, 15.67], [0.48, 5.76, 15.67], [-5.28, 9.23, 15.67], [-6.24, 7.09, 16.67], [1.44, 3.63, 16.67], [-5.75, 11.22, 17.17], [-8.63, 7.76, 17.17], [-7.19, 7.35, 18.17], [2.4, 3.89, 18.17], [-6.71, 9.08, 18.17], [1.91, 5.62, 18.17], [0.96, 3.48, 19.16], [-5.75, 6.95, 19.16], [-8.15, 7.62, 19.67], [-6.24, 11.08, 19.67], [-4.8, 10.67, 20.66], [-4.8, 7.21, 20.66], [0.48, 5.48, 20.66], [-5.28, 8.94, 20.66], [3.33, 6.78, 21.59], [1.43, 3.34, 21.68], [-5.77, 10.92, 22.17], [-8.63, 7.47, 22.17], [-7.19, 7.06, 23.2], [2.38, 3.6, 23.19], [-6.73, 8.8, 23.19], [1.91, 5.35, 23.18], [0.92, 3.22, 24.19], [3.9, 6.67, 24.04], [-8.15, 7.33, 24.71], [-6.25, 10.78, 24.69], [-4.77, 10.35, 25.66], [4.73, 6.88, 25.63], [0.5, 5.23, 25.61], [-5.28, 8.62, 25.66], [3.2, 6.42, 26.42], [1.33, 3.05, 26.75], [-1.68, 4.71, 6.77], [1.64, 8.19, 6.79], [2.35, 7.96, 8.26], [-2.36, 4.5, 8.26], [-1.9, 2.76, 8.36], [-2.89, 6.22, 8.36], [-3.87, 4.08, 9.12], [3.87, 7.55, 9.12], [1.4, 8.26, 9.73], [-1.4, 4.8, 9.72], [0.02, 4.33, 10.68], [-0.02, 0.87, 10.69], [-4.29, 6.07, 10.71], [-0.5, 2.61, 10.71], [3.32, 7.37, 11.65], [-3.32, 3.91, 11.65], [-0.93, 4.59, 12.2], [0.93, 8.05, 12.2], [2.4, 7.64, 13.18], [-2.4, 4.18, 13.18], [-1.91, 2.44, 13.18], [-2.88, 5.91, 13.18], [-3.84, 3.77, 14.18], [3.84, 7.23, 14.18], [1.44, 7.9, 14.68], [-1.44, 4.44, 14.68], [0.0, 4.03, 15.67], [0.0, 0.57, 15.67], [-4.31, 5.76, 15.67], [-0.48, 2.3, 15.67], [3.35, 7.09, 16.67], [-3.35, 3.63, 16.67], [-0.96, 4.3, 17.17], [0.96, 7.76, 17.17], [2.4, 7.35, 18.17], [-2.4, 3.89, 18.17], [-1.91, 2.16, 18.17], [-2.88, 5.62, 18.17], [-3.84, 3.48, 19.16], [3.84, 6.95, 19.16], [1.44, 7.62, 19.67], [-1.44, 4.15, 19.67], [0.0, 3.75, 20.66], [0.0, 0.29, 20.66], [-4.31, 5.48, 20.66], [-0.48, 2.02, 20.66], [-1.43, 6.8, 21.68], [-3.35, 3.35, 21.65], [-0.96, 4.02, 22.17], [0.96, 7.47, 22.16], [2.44, 7.07, 23.1], [-2.41, 3.6, 23.16], [-1.87, 1.88, 23.11], [-2.89, 5.33, 23.16], [-3.89, 3.14, 24.1], [-0.97, 6.61, 24.2], [1.52, 7.43, 24.6], [-1.48, 3.87, 24.68], [-0.05, 3.45, 25.71], [0.14, 6.96, 25.53], [-4.24, 5.14, 25.6], [-0.54, 1.7, 25.63], [0.81, 7.16, 27.14], [-3.45, 2.81, 26.56], [-4.4, 6.06, 41.28], [-4.0, 3.17, 40.13], [-1.99, 9.52, 38.9], [-5.59, 4.33, 37.7], [-0.4, 8.37, 36.46], [-5.59, 4.33, 35.23], [-4.39, 6.06, 33.98], [-3.99, 3.14, 32.76], [-1.99, 9.51, 31.51], [-5.75, 4.43, 30.35], [-0.35, 8.39, 28.97], [-0.93, 11.19, 27.96], [-2.0, 9.52, 41.28], [-1.6, 6.63, 40.13], [-4.39, 6.06, 38.9], [-3.19, 7.79, 37.7], [-2.79, 4.91, 36.46], [-3.19, 7.79, 35.23], [-2.0, 9.53, 33.98], [-1.58, 6.65, 32.77], [-4.45, 6.13, 31.54], [-3.14, 7.79, 30.27], [-3.03, 4.89, 29.21], [-3.17, 7.42, 27.86], [-7.59, 8.36, 41.28], [-7.19, 5.48, 40.13], [-5.19, 11.83, 38.9], [-8.79, 6.64, 37.7], [-3.59, 10.68, 36.46], [-8.79, 6.64, 35.23], [-7.59, 8.37, 33.98], [-7.21, 5.49, 32.82], [-5.24, 11.86, 31.51], [-8.73, 6.57, 30.38], [-3.63, 10.57, 29.0], [-8.71, 6.64, 28.04], [-5.2, 11.83, 41.28], [-4.79, 8.94, 40.13], [-7.59, 8.37, 38.9], [-6.39, 10.1, 37.7], [-5.99, 7.22, 36.46], [-6.39, 10.1, 35.23], [-5.19, 11.83, 33.98], [-4.78, 8.96, 32.8], [-7.51, 8.36, 31.54], [-6.39, 10.16, 30.28], [-5.95, 7.28, 29.01], [-6.28, 10.33, 27.87], [-1.2, 3.75, 41.28], [-0.8, 0.86, 40.13], [1.2, 7.21, 38.9], [-2.4, 2.02, 37.7], [2.8, 6.07, 36.46], [-2.4, 2.02, 35.23], [-1.2, 3.75, 33.98], [-0.82, 0.88, 32.76], [1.23, 7.24, 31.42], [-2.34, 2.02, 30.11], [2.81, 6.2, 28.78], [-1.82, 2.75, 27.78], [1.2, 7.21, 41.28], [1.6, 4.32, 40.13], [-1.19, 3.75, 38.9], [0.0, 5.49, 37.7], [0.4, 2.6, 36.46], [0.0, 5.49, 35.23], [1.2, 7.22, 33.98], [1.59, 4.38, 32.75], [-1.22, 3.75, 31.5], [-0.04, 5.51, 30.21], [0.55, 2.55, 29.15], [-0.64, 4.96, 27.93]], "largest_force_eV_per_A": 0.093}, "notes_on_the_results": {"warnings": ["The joined cell has rearranged, moving an atom of F in AlF₃ by 2.4 Å, and another search could end elsewhere."]}, "run_times": ["structure search with the learned potential PET-MAD and D3 (264 atoms): 2,406 s on 16 vCPUs (AMD EPYC).", "r²SCAN+rVV10 potentials and edges of a bulk crystal in our DFT code (8 atoms): 9 s on 16 vCPUs (AMD EPYC).", "HSE06 band edges of a bulk crystal in our DFT code (8 atoms): 10 s on 16 vCPUs (Intel Xeon).", "r²SCAN+rVV10 relaxation of a slab in our DFT code, 8 runs (72 to 264 atoms): 34 to 2,912 s each on 16 vCPUs (AMD EPYC).", "r²SCAN+rVV10 single point of a slab in our DFT code, 3 runs (264 atoms): 389 to 476 s each on 60 vCPUs (AMD EPYC, Intel Xeon).", "r²SCAN+rVV10 single point of a slab in our DFT code, 4 runs (72 to 192 atoms): 50 to 303 s each on 16 vCPUs (AMD EPYC, Intel Xeon)."]}